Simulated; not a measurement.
{"series": "Single impacts of Ar at 15 eV on a free sheet of graphene, along the normal", "what_changes": "the aim", "about": "These values are gathered from the members' own records, and the series may have further members that aren't given here. A pair of members is compared in the methods that have both. The methods disagree on it if two put it in opposite orders, each by more than any stated margin, and it's otherwise too close to tell if one is within that margin. Signs are counted likewise. A percentage is null where the mean size is within the margin. Agreement between methods doesn't show that they're right.", "quantities": [{"quantity": "the share of its energy that the projectile takes away, in %", "methods_and_checks": ["Each value is from one trajectory of a neutral atom into a slab at rest, by Born–Oppenheimer dynamics in VASP in the functional that is named. In r²SCAN this method passed our check against measured scattering and trapping of noble gases on graphite, which doesn't test damage or sputtering. The periodic cells are small, which can change what leaves and the damage. Such cells were tested against much larger ones with Ar, on a learned potential. Where either cell lost an atom off its top, both lost as many in about 70%. The counts of broken bonds differed by 28% of their mean. Bonds are judged by distance."], "members": [{"member": "a point 0.1 Å from the highest C atom", "note": "In r²SCAN: The Ar is reflected, and keeps 0.93 eV (6.2% of its energy). Nothing else leaves within 172 fs. No bond is left broken or new.", "r²SCAN": 6.2}, {"member": "a point 0.1 Å from the middle of the widest gap between the top atoms", "note": "In r²SCAN: The Ar is reflected, and keeps 1.44 eV (9.6% of its energy). Nothing else leaves within 142 fs. No bond is left broken or new.", "r²SCAN": 9.6}, {"member": "point 1 of an evenly scattered sequence", "note": "In r²SCAN: The Ar is reflected, and keeps 1.33 eV (8.8% of its energy). Nothing else leaves within 152 fs. No bond is left broken or new.", "r²SCAN": 8.8}]}, {"quantity": "the projectile's greatest depth beneath the host's highest atom, in Å", "methods_and_checks": ["Each value is from one trajectory of a neutral atom into a slab at rest, by Born–Oppenheimer dynamics in VASP in the functional that is named. In r²SCAN this method passed our check against measured scattering and trapping of noble gases on graphite, which doesn't test damage or sputtering."], "members": [{"member": "a point 0.1 Å from the highest C atom", "r²SCAN": -1.21}, {"member": "a point 0.1 Å from the middle of the widest gap between the top atoms", "r²SCAN": -1.19}, {"member": "point 1 of an evenly scattered sequence", "r²SCAN": -1.2}]}, {"quantity": "the greatest kinetic energy of any of the slab's atoms, in eV", "methods_and_checks": ["Each value is from one trajectory of a neutral atom into a slab at rest, by Born–Oppenheimer dynamics in VASP in the functional that is named. In r²SCAN this method passed our check against measured scattering and trapping of noble gases on graphite, which doesn't test damage or sputtering."], "members": [{"member": "a point 0.1 Å from the highest C atom", "r²SCAN": 2.51}, {"member": "a point 0.1 Å from the middle of the widest gap between the top atoms", "r²SCAN": 1.33}, {"member": "point 1 of an evenly scattered sequence", "r²SCAN": 1.6}]}, {"quantity": "the potential energy at the step with the greatest force on the projectile, in eV", "methods_and_checks": ["Single points in VASP on structures from one r²SCAN trajectory for each member, counted from the slab at rest and the projectile far away. All the methods share those structures, and what an impact leaves is partly chance, so their agreement doesn't make a jump between members a trend. No such energy has been checked against a measurement."], "members": [{"member": "a point 0.1 Å from the highest C atom", "r²SCAN": 8.46, "r²SCAN+rVV10": 8.3, "PBEsol": 7.78, "RPBE": 8.73}, {"member": "a point 0.1 Å from the middle of the widest gap between the top atoms", "r²SCAN": 9.72, "r²SCAN+rVV10": 9.57, "PBEsol": 8.96, "RPBE": 10.0}, {"member": "point 1 of an evenly scattered sequence", "r²SCAN": 9.28, "r²SCAN+rVV10": 9.13, "PBEsol": 8.54, "RPBE": 9.56}], "agreement": {"margin": 0.2, "all methods": {"on_each_member's_sign": {"agree": 3, "disagree": 0}, "on_each_pair's_order": {"agree": 3, "disagree": 0}}, "r²SCAN+rVV10 against r²SCAN": {"on_each_member's_sign": {"agree": 3, "disagree": 0}, "on_each_pair's_order": {"agree": 3, "disagree": 0}, "mean_difference": -0.153, "mean_absolute_difference_as_percent_of_the_mean_size": 1.7, "mean_absolute_difference_in_changes_between_members_as_percent_of_their_mean_size": 0.8}, "PBEsol against r²SCAN": {"on_each_member's_sign": {"agree": 3, "disagree": 0}, "on_each_pair's_order": {"agree": 3, "disagree": 0}, "mean_difference": -0.727, "mean_absolute_difference_as_percent_of_the_mean_size": 7.9, "mean_absolute_difference_in_changes_between_members_as_percent_of_their_mean_size": 6.3}, "RPBE against r²SCAN": {"on_each_member's_sign": {"agree": 3, "disagree": 0}, "on_each_pair's_order": {"agree": 3, "disagree": 0}, "mean_difference": 0.277, "mean_absolute_difference_as_percent_of_the_mean_size": 3.0, "mean_absolute_difference_in_changes_between_members_as_percent_of_their_mean_size": 0.8}}}]}